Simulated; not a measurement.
{"material": "P6/mmm ThIr₅(10-10) on P4₁2₁2 MgAs₄(101)", "family": "metals on semiconductors and insulators", "design": {"substrate": "MgAs4", "film": "ThIr5", "fit": 1}, "method": "One abrupt interface between two stoichiometric slabs in vacuum, at 0 K, with the film strained to the substrate. Indices are on the axes of each space group's standard setting. Each crystal was relaxed beforehand in r²SCAN+rVV10 in VASP. The learned potential PET-MAD ranked its faces and endings, and with D3 chose the arrangement, and but for magnetic metals and some other magnets set the film's thinning and inner displacements and each slab's far face, which DFT holds as they are. r²SCAN+rVV10 in our DFT code (PAW, 480 eV, dipole correction) relaxed up to 6 Å on each side of the interface, and the same atoms of each slab alone, for up to three pairs of endings. The values are those of the pair with the highest work of separation less the cost of its two cuts, which is the potential's less what the bare slabs gain in DFT. Band edges are those of the unstrained bulk crystals in HSE06, plus any spin–orbit shift from r²SCAN in VASP, lined up by the atoms' potentials in each slab's middle, and followed to the interface along any field there.", "check_against_measurements": {"summary": "The barriers were compared with published measurements on 249 pairs, whatever face was measured and with a pair's two barriers related by its measured gap, and were 0.45 eV off for electrons and 0.53 for holes (root mean square), with the largest misses on wide gaps. Their differences between two substrates under one metal beat predicting none, though for electrons only narrowly without the gaps of over 5 eV, but those between two metals on one substrate didn't: they were 0.44 eV off against 0.38, though 70% of those measured at 0.2 eV or more had the right sign. The works were compared with those of 62 pairs, mostly from liquid drops on ceramics or glass and then raised by 28% (the median by which the solid metals' calculated surface energies exceed their liquids' measured surface tensions), and were 0.76 J/m² too high on average, most of all on nitrides, SiC and diamond, and their differences were worse than predicting none (1.04 against 0.54 J/m²). The dipole is unchecked. Where two metals' barriers were calculated to differ by 0.65 eV or more, the measured difference was typically a third of that, so a ranking of metals is the calculation's, and may not hold in real contacts. The 25 electron barriers that were calculated at 0.6 eV or less, with 1.5 eV or more for holes, were 0.5 eV too low on average. About a fifth of the library was added after this comparison: most of its magnets, ordered alloys and semimetals, every crystal of over 24 atoms, and those with Pr, Nd or a noble gas. Eleven electron barriers with those metals, seven of them Cr's, were then 0.77 eV off, or 0.43 without Cr on BN, which was 2.2 eV too low. Three more were stopped unfinished.", "properties": {"electron barrier": {"bar": "missed, with an error in a change of substrate of 0.63 eV, against a bar of 0.40 and 1.31 for predicting no change", "least_change_taken_as_resolved": "0.65 eV"}, "hole barrier": {"bar": "missed, with an error in a change of substrate of 0.80 eV, against a bar of 0.40 and 1.71 for predicting no change", "least_change_taken_as_resolved": "0.8 eV"}}, "failed": {"a barrier's change between two metals on one substrate": "an error of 0.44 eV, against a bar of 0.40 and 0.38 for predicting no change", "work of separation": "an error in a change of 1.04 J/m², against a bar of 0.45 and 0.54 for predicting no change"}}, "known_limit": "Against measurements of liquid metals on crystals with a gap, this method's works of separation did worse than predicting no change. They are those of ideal, clean faces, and can be many times the measured ones, above all on diamond, SiC and nitrides.", "warnings": ["Nothing tests how far the two crystals would react in time, or whether this interface could be grown. Other faces, endings or oxygen contents can give very different values."], "caution": "Some of these results are doubtful; see the notes after them.", "substrate": {"formula": "MgAs4", "space_group": "P4_12_12", "lattice_lengths_A": [5.401, 5.401, 15.846], "face": "(101)", "cells_in_the_ending": 1, "outer_planes_before_relaxing": "Mg, As at 0.4 Å, Mg at 1.3 Å, As at 1.6 Å (the cut goes through a plane of MgAs₂, and leaves it partly filled, with As)", "on_the_relaxed_bare_face": "each element's outermost atom lies at a depth of 0.0 Å for As and 0.8 Å for Mg", "hse06_gap_eV": 1.4, "r2scan_rvv10_gap_without_spin_orbit_coupling_eV": 1.08, "spin_orbit_coupling_included": true, "bare_ionisation_energy_eV": 5.19, "bare_electron_affinity_eV": 3.78}, "film": {"formula": "ThIr5", "space_group": "P6/mmm", "lattice_lengths_A": [5.281, 5.281, 4.333], "face": "(10-10)", "cells_in_the_ending": 1, "outer_planes_before_relaxing": "Ir, Ir₂ at 0.8 Å, Ir at 1.5 Å", "on_the_relaxed_bare_face": "each element's outermost atom lies at a depth of 0.0 Å for Ir and 2.9 Å for Th", "note": "The lattice lengths are the unstrained crystal's, and the bare levels the strained film's.", "bare_work_function_eV": 5.57}, "fit": "4 cells of ThIr₅(10-10) on 1 of MgAs₄(101), with [1-210] along [010], in 90.4 Å² and 172 atoms; the film is strained by +2.3% and −3.4% in the plane and +0.3% along its normal", "values": {"electron_barrier_eV": 0.78, "hole_barrier_eV": 0.62, "work_of_separation_J_per_m2": 2.16, "shortest_distance_across_A": 2.36, "interface_dipole_eV": 1.0}, "standard_errors": {"work_of_separation_J_per_m2": 0.04, "electron_barrier_eV": 0.05, "hole_barrier_eV": 0.05, "interface_dipole_eV": 0.19, "shortest_distance_across_A": 0.02}, "definitions": {"electron_barrier_eV": "The substrate's conduction edge less the Fermi level.", "hole_barrier_eV": "The Fermi level less the substrate's valence edge.", "work_of_separation_J_per_m2": "The energy to part the interface into two relaxed slabs, with the film still strained.", "shortest_distance_across_A": "The shortest distance between an atom of the substrate and one of the film.", "interface_dipole_eV": "How far joining raises the film's levels against the substrate's, from where a common vacuum level puts them.", "standard_errors": "Rough allowances for tied endings, a field in a slab, charge in r²SCAN's bands or a semimetal's gap on the k-mesh. They aren't statistical, and leave out the method's own error."}, "search": ["the learned potential PET-MAD, with D3's dispersion, relaxed 120 placings of 6 pairs of endings, and has a work of separation of 2.56 J/m² for this one", "MgAs₄ ends, before relaxing and in one cell of its face, in Mg, As at 0.4 Å, Mg at 1.3 Å, As at 1.6 Å (the cut goes through a plane of MgAs₂, and leaves it partly filled, with As)", "ThIr₅ ends, before relaxing and in one cell of its face, in Ir, Ir₂ at 0.8 Å, Ir at 1.5 Å"], "other_endings": ["in the same DFT with MgAs₄ ending in Mg, As₂ at 1.0 Å, MgAs₂ at 1.4 Å, As₂ at 2.3 Å, which ranks 0.01 J/m² behind: electron barrier 0.68 eV, hole barrier 0.73 eV, dipole +1.25 eV and work of separation 2.18 J/m², with a bare ionisation energy of 5.04 eV for MgAs₄ and Ir–As nearest across (its joined cell's furthest atom, of As, moved 0.99 Å)", "in the same DFT with MgAs₄ ending in As, Mg at 0.9 Å, MgAs at 1.3 Å, As₂ at 1.7 Å (the cut goes through a plane of MgAs₂, and leaves it partly filled, with As), which ranks 0.13 J/m² behind: electron barrier 0.75 eV, hole barrier 0.65 eV, dipole +1.38 eV and work of separation 2.08 J/m², with a bare ionisation energy of 4.84 eV for MgAs₄ and Ir–As nearest across (its joined cell's furthest atom, of Mg, moved 2.08 Å; less sure, for a rearranged joined cell, a rearranged bare slab and the start of a reaction or of mixing)", "another pair of endings ties with the first, in this ranking or in the potential's alone, so its values could have come first"], "bonding": "shortest distance across 2.36 Å (Ir–As, the film's atom first); contacts within 1.17 times their covalent radii and 0.7 Å of both atoms' shortest: Ir–As 18.8 per nm² at 2.36–3.00 Å, Ir–Mg 8.8 per nm² at 2.57–3.07 Å", "structure": {"cell_A": [[5.401, 0.0, 0.0], [0.0, 16.741, 0.0], [0.0, 0.0, 51.84]], "symbols": "Mg As Mg As As As As As As As As As As As As As Mg As As Mg Mg As As Mg As As As As As As As As As As As As Mg As As Mg Mg As As Mg As As As As As As As As As As As As Mg As As Mg Mg As As Mg As As As As As As As As As As As As Mg As As Mg Mg As As Mg As As As As As As As As As As As As As Mg As Mg Th Ir Ir Ir Ir Ir Th Ir Ir Ir Ir Ir Th Ir Ir Ir Ir Ir Th Ir Ir Ir Ir Ir Th Ir Ir Ir Ir Ir Th Ir Ir Ir Ir Ir Th Ir Ir Ir Ir Ir Th Ir Ir Ir Ir Ir Th Ir Ir Ir Ir Ir Th Ir Ir Ir Ir Ir Th Ir Ir Ir Ir Ir Th Ir Ir Ir Ir Ir", "substrate_atoms": 100, "positions_from_the_learned_potential_A": [[4.22, 9.07, 7.23], [2.73, 11.04, 6.51], [3.66, 12.96, 8.08], [1.2, 9.94, 7.97], [4.88, 15.35, 8.38], [3.24, 6.93, 8.41], [3.12, 0.17, 9.0], [5.34, 11.44, 9.4], [1.7, 12.97, 9.9], [2.4, 8.73, 9.81], [5.09, 6.1, 9.78], [4.49, 1.96, 9.94], [2.69, 3.37, 10.32], [0.29, 14.82, 10.6], [0.56, 7.89, 11.15], [2.11, 16.32, 11.16], [4.35, 10.05, 11.46], [3.65, 5.18, 11.59], [2.85, 12.34, 11.92], [1.02, 1.91, 11.96], [3.73, 14.78, 12.71], [0.12, 4.32, 12.86], [0.95, 11.47, 13.09], [1.63, 6.55, 13.26], [4.86, 0.36, 13.51], [3.24, 8.73, 13.51], [3.06, 1.87, 14.12], [5.28, 13.22, 14.39], [1.75, 14.67, 14.85], [2.34, 10.5, 14.89], [5.04, 7.9, 14.92], [4.45, 3.73, 14.96], [2.58, 5.19, 15.41], [0.36, 16.54, 15.68], [0.54, 9.68, 16.3], [2.16, 1.31, 16.3], [4.33, 11.86, 16.55], [3.65, 6.94, 16.72], [2.82, 14.09, 16.95], [1.07, 3.67, 17.09], [3.77, 16.48, 17.83], [0.12, 6.06, 17.97], [0.95, 13.21, 18.2], [1.63, 8.29, 18.37], [4.86, 2.1, 18.62], [3.24, 10.47, 18.62], [3.06, 3.61, 19.24], [5.28, 14.96, 19.51], [1.75, 16.42, 19.96], [2.34, 12.24, 20.0], [5.04, 9.65, 20.03], [4.45, 5.48, 20.07], [2.58, 6.93, 20.53], [0.36, 1.54, 20.8], [0.54, 11.42, 21.41], [2.16, 3.05, 21.41], [4.33, 13.6, 21.66], [3.65, 8.68, 21.83], [2.82, 15.83, 22.06], [1.07, 5.41, 22.2], [3.77, 1.48, 22.94], [0.12, 7.81, 23.08], [0.95, 14.95, 23.31], [1.63, 10.03, 23.48], [4.86, 3.84, 23.73], [3.24, 12.21, 23.73], [3.06, 5.36, 24.35], [5.28, 16.7, 24.62], [1.75, 1.42, 25.07], [2.34, 13.99, 25.11], [5.04, 11.39, 25.14], [4.45, 7.22, 25.18], [2.58, 8.68, 25.64], [0.36, 3.28, 25.91], [0.54, 13.16, 26.52], [2.16, 4.79, 26.52], [4.33, 15.34, 26.78], [3.65, 10.43, 26.94], [2.78, 0.84, 27.15], [1.05, 7.1, 27.33], [3.56, 3.2, 28.22], [0.12, 9.53, 28.19], [0.8, 0.01, 28.25], [1.8, 11.79, 28.6], [4.99, 5.31, 29.0], [3.27, 14.19, 28.84], [3.11, 6.77, 29.29], [5.35, 1.73, 29.76], [1.94, 2.98, 30.68], [2.15, 15.91, 30.04], [4.69, 13.69, 30.77], [4.35, 8.7, 30.13], [2.51, 10.15, 30.7], [0.28, 4.68, 31.38], [4.02, 0.56, 31.54], [2.17, 6.32, 31.54], [2.56, 13.01, 31.72], [0.88, 8.44, 31.91], [0.02, 11.09, 32.45], [1.04, 15.31, 32.27], [3.64, 15.15, 45.02], [0.51, 13.06, 45.33], [0.88, 15.15, 43.9], [2.29, 13.06, 43.21], [5.02, 13.06, 42.86], [3.53, 15.15, 42.18], [0.84, 15.14, 40.7], [3.32, 13.06, 40.75], [3.55, 15.15, 39.24], [5.01, 13.06, 38.65], [2.31, 13.05, 38.29], [0.77, 15.18, 37.59], [3.38, 15.23, 36.21], [0.57, 13.0, 36.24], [0.54, 15.17, 34.82], [2.2, 13.29, 34.16], [4.79, 12.94, 33.97], [3.81, 15.12, 32.77], [3.64, 10.96, 45.02], [0.51, 8.88, 45.33], [0.88, 10.97, 43.9], [2.29, 8.87, 43.21], [5.02, 8.87, 42.86], [3.53, 10.97, 42.18], [0.84, 10.96, 40.7], [3.32, 8.87, 40.75], [3.55, 10.96, 39.24], [5.01, 8.87, 38.65], [2.31, 8.87, 38.29], [0.89, 10.95, 37.73], [3.61, 10.98, 36.25], [0.59, 8.89, 36.22], [1.04, 10.98, 34.69], [2.26, 8.72, 34.21], [4.78, 9.06, 33.95], [3.1, 10.98, 33.0], [3.64, 6.78, 45.02], [0.51, 4.69, 45.33], [0.88, 6.78, 43.9], [2.29, 4.69, 43.21], [5.02, 4.69, 42.86], [3.53, 6.78, 42.18], [0.84, 6.77, 40.7], [3.32, 4.69, 40.75], [3.55, 6.78, 39.24], [5.01, 4.69, 38.65], [2.31, 4.68, 38.29], [0.79, 6.73, 37.54], [3.46, 6.68, 36.21], [0.65, 4.52, 36.08], [0.57, 6.75, 34.61], [2.26, 4.8, 33.98], [4.85, 4.47, 33.68], [3.8, 6.83, 33.17], [3.64, 2.59, 45.02], [0.51, 0.51, 45.33], [0.88, 2.6, 43.9], [2.29, 0.5, 43.21], [5.02, 0.5, 42.86], [3.53, 2.6, 42.18], [0.84, 2.59, 40.7], [3.32, 0.5, 40.75], [3.55, 2.59, 39.24], [5.01, 0.5, 38.65], [2.31, 0.5, 38.29], [0.86, 2.61, 37.8], [3.56, 2.62, 36.12], [0.72, 0.69, 36.16], [1.09, 2.55, 34.35], [2.21, 0.28, 34.03], [4.79, 0.64, 33.94], [3.09, 2.47, 32.74]], "relaxed_positions_A": [[4.22, 9.07, 7.23], [2.73, 11.04, 6.51], [3.66, 12.96, 8.08], [1.2, 9.94, 7.97], [4.88, 15.35, 8.38], [3.24, 6.93, 8.41], [3.12, 0.17, 9.0], [5.34, 11.44, 9.4], [1.7, 12.97, 9.9], [2.4, 8.73, 9.81], [5.09, 6.1, 9.78], [4.49, 1.96, 9.94], [2.69, 3.37, 10.32], [0.29, 14.82, 10.6], [0.56, 7.89, 11.15], [2.11, 16.32, 11.16], [4.35, 10.05, 11.46], [3.65, 5.18, 11.59], [2.85, 12.34, 11.92], [1.02, 1.91, 11.96], [3.73, 14.78, 12.71], [0.12, 4.32, 12.86], [0.95, 11.47, 13.09], [1.63, 6.55, 13.26], [4.86, 0.36, 13.51], [3.24, 8.73, 13.51], [3.06, 1.87, 14.12], [5.28, 13.22, 14.39], [1.75, 14.67, 14.85], [2.34, 10.5, 14.89], [5.04, 7.9, 14.92], [4.45, 3.73, 14.96], [2.58, 5.19, 15.41], [0.36, 16.54, 15.68], [0.54, 9.68, 16.3], [2.16, 1.31, 16.3], [4.33, 11.86, 16.55], [3.65, 6.94, 16.72], [2.82, 14.09, 16.95], [1.07, 3.67, 17.09], [3.77, 16.48, 17.83], [0.12, 6.06, 17.97], [0.95, 13.21, 18.2], [1.63, 8.29, 18.37], [4.86, 2.1, 18.62], [3.24, 10.47, 18.62], [3.06, 3.61, 19.24], [5.28, 14.96, 19.51], [1.75, 16.42, 19.96], [2.34, 12.24, 20.0], [5.04, 9.65, 20.03], [4.45, 5.48, 20.07], [2.58, 6.93, 20.53], [0.36, 1.54, 20.8], [0.54, 11.42, 21.41], [2.16, 3.05, 21.41], [4.33, 13.6, 21.66], [3.65, 8.68, 21.83], [2.82, 15.83, 22.06], [1.07, 5.41, 22.2], [3.77, 1.48, 22.94], [0.12, 7.81, 23.08], [0.95, 14.95, 23.31], [1.63, 10.03, 23.48], [4.86, 3.84, 23.73], [3.24, 12.21, 23.73], [3.06, 5.36, 24.35], [5.28, 16.7, 24.62], [1.75, 1.42, 25.07], [2.34, 13.99, 25.11], [5.04, 11.39, 25.14], [4.45, 7.22, 25.18], [2.58, 8.68, 25.64], [0.36, 3.28, 25.91], [0.54, 13.16, 26.52], [2.16, 4.79, 26.52], [4.33, 15.34, 26.78], [3.65, 10.43, 26.94], [2.77, 0.85, 27.18], [1.03, 7.1, 27.31], [3.58, 3.19, 28.26], [0.12, 9.52, 28.2], [0.78, 0.06, 28.3], [1.8, 11.79, 28.63], [5.0, 5.27, 29.07], [3.31, 14.17, 28.88], [3.13, 6.76, 29.29], [5.33, 1.7, 29.92], [1.91, 2.91, 30.8], [2.18, 15.93, 30.02], [4.75, 13.64, 30.8], [4.32, 8.72, 30.14], [2.46, 10.14, 30.77], [0.31, 4.67, 31.49], [3.92, 0.5, 31.67], [2.22, 6.27, 31.53], [2.65, 12.99, 31.78], [0.82, 8.36, 31.93], [0.01, 10.99, 32.61], [1.12, 15.29, 32.25], [3.65, 15.08, 45.15], [0.52, 13.0, 45.46], [0.89, 15.09, 44.03], [2.3, 13.0, 43.34], [5.03, 12.99, 42.99], [3.54, 15.09, 42.32], [0.85, 15.08, 40.83], [3.33, 13.0, 40.88], [3.56, 15.09, 39.37], [5.02, 13.0, 38.79], [2.32, 12.99, 38.42], [0.83, 15.1, 37.82], [3.45, 15.16, 36.33], [0.68, 13.05, 36.35], [0.47, 15.1, 34.72], [2.22, 13.24, 34.25], [4.78, 12.83, 34.13], [3.9, 15.07, 32.89], [3.65, 10.9, 45.15], [0.52, 8.81, 45.46], [0.89, 10.91, 44.03], [2.3, 8.81, 43.34], [5.03, 8.81, 42.99], [3.54, 10.9, 42.32], [0.85, 10.9, 40.83], [3.33, 8.81, 40.88], [3.56, 10.9, 39.37], [5.02, 8.81, 38.79], [2.32, 8.81, 38.42], [0.85, 10.88, 37.71], [3.61, 10.94, 36.39], [0.7, 8.7, 36.31], [1.08, 10.92, 34.86], [2.27, 8.65, 34.25], [4.8, 9.03, 34.07], [3.05, 10.93, 33.1], [3.65, 6.71, 45.15], [0.52, 4.63, 45.46], [0.89, 6.72, 44.03], [2.3, 4.63, 43.34], [5.03, 4.62, 42.99], [3.54, 6.72, 42.32], [0.85, 6.71, 40.83], [3.33, 4.63, 40.88], [3.56, 6.72, 39.37], [5.02, 4.62, 38.79], [2.32, 4.62, 38.42], [0.86, 6.7, 37.84], [3.55, 6.64, 36.33], [0.73, 4.68, 36.21], [0.58, 6.69, 34.49], [2.28, 4.73, 34.11], [4.88, 4.36, 33.82], [3.8, 6.77, 33.21], [3.65, 2.53, 45.15], [0.52, 0.44, 45.46], [0.89, 2.54, 44.03], [2.3, 0.44, 43.34], [5.03, 0.44, 42.99], [3.54, 2.53, 42.32], [0.85, 2.53, 40.83], [3.33, 0.44, 40.88], [3.56, 2.53, 39.37], [5.02, 0.44, 38.79], [2.32, 0.44, 38.42], [0.85, 2.56, 37.71], [3.61, 2.56, 36.3], [0.78, 0.44, 36.29], [1.15, 2.5, 34.66], [2.23, 0.21, 34.12], [4.83, 0.67, 34.05], [3.05, 2.44, 32.9]], "largest_force_eV_per_A": 0.066}, "notes_on_the_results": {"warnings": ["The slab of MgAs₄ carries a field, by which its levels are put 0.19 eV lower at the interface than in its middle. The values are less sure for that.", "Alone, the slab of MgAs₄ has states deep in its gap, as a face that isn't fully reconstructed does. Its bare levels, the dipole and the work may therefore be far from a real surface's, and so may the line-up where the crystals hardly bond.", "The joined cell has rearranged, moving an atom of As in MgAs₄ by 3.1 Å, and another search could end elsewhere.", "The crystals have begun to react or mix, and the values include that. These atoms have lost at least half of their shortest bonds to their own crystal, and are bonded to the other: 1 As of MgAs₄ (from Mg to Ir)."]}, "run_times": ["structure search with the learned potential PET-MAD and D3 (172 atoms): 1,052 s on 16 vCPUs (AMD EPYC).", "r²SCAN+rVV10 potentials and edges of a bulk crystal in our DFT code (20 atoms): 9 s on 16 vCPUs (AMD EPYC).", "HSE06 band edges of a bulk crystal in our DFT code (20 atoms): 27 s on 16 vCPUs (AMD EPYC).", "r²SCAN+rVV10 relaxation of a slab in our DFT code, 7 runs (72 to 172 atoms): 201 to 3,631 s each on 16 vCPUs (AMD EPYC, Intel Xeon).", "r²SCAN+rVV10 single point of a slab in our DFT code, 3 runs (172 atoms): 340 to 483 s each on 60 vCPUs (Intel Xeon).", "r²SCAN+rVV10 single point of a slab in our DFT code, 4 runs (72 to 100 atoms): 126 to 203 s each on 16 vCPUs (AMD EPYC, Intel Xeon)."]}